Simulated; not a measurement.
{"formula": "HfCoC", "space_group": "P-62m", "property": "Bader charges", "method": {"name": "r²SCAN, with Bader's analysis of the density", "program": "our DFT code", "known_error": "In our tests on over 100 crystals, our DFT code's and VASP's mean charges of an element differed by 0.01 e in the median, and by about 0.3 e at most, in perchlorates, where our DFT code's match a calculation with all the electrons."}, "notes": ["Sites are numbered by element in the order of the structure's list, and are given only where an element's atoms differ by 0.05 e or more.", "A Bader charge is not an oxidation state: in a salt it's usually smaller, and in an alloy it also counts how the atoms share the space.", "Our own script averages the atoms' charges, and gives any maximum of the density on a bond between two like atoms of a non-metal or metalloid to those atoms.", "Electrons between the atoms, as in an electride, count as an atom's unless the density has a maximum there.", "The values leave out spin–orbit coupling.", "The remaining notes are on the crystal's structure and ground state.", "r²SCAN can give a metal moments that are too large, or that the real one lacks, and can choose the wrong order."], "values": {"mean_charges_e": {"Hf": 1.77, "Co": -0.11, "C": -1.67}, "charges_of_unlike_sites_e": {"C1": -1.36, "C2": -1.82}, "mean_basin_volumes_Å3": {"Hf": 11.3, "Co": 10.9, "C": 11.1}}, "structure": {"cell": {"a": 5.973, "c": 3.23}, "sites": [["Hf", "3f", 0.4073, 0, 0], ["Co", "3g", 0.7603, 0, 0.5], ["C", "1a", 0, 0, 0], ["C", "2d", "1/3", "2/3", 0.5]], "relaxed_in": "r²SCAN", "starting_structure": "a guess, made by putting other elements into a known structure and scaling its cell"}, "ground_state": {"method": "r²SCAN", "program": "our DFT code", "energy_above_hull_meV_per_atom": 370, "magnetic_order": "antiferromagnetic"}, "run_times": {"this_property": ["Our DFT code, r²SCAN single point with Bader charges (18 atoms, 648 k-points, spin-polarised): 35 s on 16 vCPUs (AMD EPYC)."]}}